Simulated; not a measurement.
{"formula": "Fr2SiB4O9", "space_group": "C2", "property": "effective masses", "method": {"name": "r²SCAN without spin–orbit coupling or phonons, as the bare bands' conductivity masses, averaged over each edge's carriers at 300 K", "program": "The DFT code and BoltzTraP2 26.3.1"}, "notes": ["A carrier's mass is the harmonic mean over directions.", "The distance to the next band is the least at one k-point, among the states within 0.1 eV of the edge.", "Spin–orbit coupling on its heavy atoms can change the masses markedly.", "Values are capped at 50 mₑ. A heavier mass is only rough, and the interpolation's noise can make it far too light.", "Coordinates of k are in the reciprocal axes of the conventional cell.", "The remaining notes are on the crystal's structure and ground state.", "Nearly all the compounds of Fr from which the hull is built are copies of like elements' compounds, so a missing competing phase is likelier than usual.", "The gap in r²SCAN is typically 20 to 30% too narrow, by our tests."], "caution": "Some of these results are doubtful; see the notes after them.", "values": {"electron_mass_mₑ": 0.5, "electron_masses_by_direction_mₑ": {"at 13° from c": 0.46, "along b": 0.5, "at 13° from the normal to the bc plane": 0.53}, "electron_density_of_states_mass_mₑ": 0.49, "effective_density_of_conduction_states_at_300_K_per_cm3": 8.6e+18, "conduction_bottom_at": "Γ", "distance_to_the_next_conduction_band_eV": 1.46, "hole_mass_mₑ": 16, "hole_masses_by_direction_mₑ": {"normal to the bc plane": 5.6, "along b": "over 50", "along c": "over 50"}, "hole_density_of_states_mass_mₑ": 19, "effective_density_of_valence_states_at_300_K_per_cm3": 2.1e+21, "valence_top_at": "zone-boundary point k = (0, 1, 0)", "distance_to_the_next_valence_band_eV": 0.4}, "structure": {"cell": {"a": 9.587, "b": 9.955, "c": 6.797, "beta": 133.71}, "sites": [["Fr", "2a", 0, 0, 0], ["Fr", "2b", 0, 0.2726, 0.5], ["Si", "2a", 0, 0.515, 0], ["B", "4c", 0.0516, 0.6758, 0.3828], ["B", "4c", 0.2221, 0.8167, 0.7915], ["O", "2b", 0, 0.5939, 0.5], ["O", "4c", 0.1152, 0.7634, 0.8365], ["O", "4c", 0.1167, 0.5995, 0.277], ["O", "4c", 0.1561, 0.4204, 0.0358], ["O", "4c", 0.214, 0.7712, 0.5952]], "relaxed_in": "r²SCAN", "starting_structure": "a guess, made by putting other elements into another crystal's structure, with its cell estimated from like compounds, by learned potentials and a fit to DFT's volumes"}, "ground_state": {"method": "r²SCAN", "program": "dft", "energy_above_hull_meV_per_atom": 0, "magnetic_order": "none"}, "notes_on_the_results": {"notes": ["Holes, whose edge lies at the zone-boundary point k = (0, 1, 0): 5.64 mₑ normal to the bc plane, 110 along b and 190 along c, with a harmonic mean of 15.7. Their density-of-states mass, with all bands and valleys, is 18.9 mₑ. At the edge's own wavevector, the next band lies 0.57 eV lower. Among the states within 0.1 eV of the edge, that vertical distance falls to about 0.40 eV."], "on_the_method": {"known_error": "We have no test on bands as narrow as its holes', whose masses depend strongly on the functional, and whose real carriers often hop as small polarons, while in our tests the electrons' masses of 12 semiconductors were 8% off HSE06's."}}, "run_times": {"this_property": ["r²SCAN single point with band energies, 5 runs (16 atoms, 48 k-points): from 11 s (bands at 68 k-points) to 56 s (bands at 320 k-points) on 16 vCPUs (AMD EPYC), summing to 2.1 min.", "r²SCAN single point with band energies (16 atoms, 48 k-points, bands at 5 k-points): 36 s on 4 vCPUs (Intel Xeon).", "BoltzTraP2, band interpolation and Boltzmann transport (16 atoms, 2 bands, 421 irreducible k-points): 15 s on 4 vCPUs (Intel Xeon).", "Together these used 36 vCPU-minutes."]}}